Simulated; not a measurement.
{"material": "I4/mmm Ba₄As₂O(001) on P-1 Nb₂Se₉(001)", "family": "junctions of semiconductors and insulators", "design": {"substrate": "Nb2Se9", "film": "Ba4As2O", "fit": 1}, "method": "One abrupt interface between two stoichiometric slabs in vacuum, at 0 K, with the film strained to the substrate. Indices are on the axes of each space group's standard setting. Each crystal was relaxed beforehand in r²SCAN+rVV10 in VASP. The learned potential PET-MAD ranked its faces and endings, and with D3 chose the arrangement, and but for magnetic metals and some other magnets set the film's thinning and inner displacements and each slab's far face, which DFT holds as they are. r²SCAN+rVV10 in our DFT code (PAW, 480 eV, dipole correction) relaxed up to 6 Å on each side of the interface, and the same atoms of each slab alone, for up to three pairs of endings. The values are those of the pair with the highest work of separation less the cost of its two cuts, which is the potential's less what the bare slabs gain in DFT. Band edges are those of the unstrained bulk crystals in HSE06, plus any spin–orbit shift from r²SCAN in VASP, lined up by the atoms' potentials in each slab's middle, and followed to the interface along any field there.", "check_against_measurements": {"summary": "The valence offsets were compared with published measurements on 103 pairs, whatever face was measured, and the conduction offsets on 40, many of them derived from measured gaps. They were 0.91 and 0.93 eV off (root mean square). Half of the valence offsets were within 0.38 eV, but 19 missed by over 1 eV, and the worst by 3.9 eV. Sorted afterwards, those with a face that is said to be made neutral by a partly filled plane, or with a warning of a field, did no better than predicting no change, and those with a gap of over 6 eV were about 1.2 eV off. The work and the dipole are unchecked. About a fifth of the library was added after this comparison: most of its magnets, ordered alloys and semimetals, every crystal of over 24 atoms, and those with Pr, Nd or a noble gas.", "properties": {"valence offset": {"bar": "missed, with a mean error in a change of 0.92 eV, against a bar of 0.35 and 1.76 for predicting no change", "least_change_taken_as_resolved": "0.95 eV"}, "conduction offset": {"bar": "missed, with a mean error in a change of 0.70 eV, against a bar of 0.35 and 1.42 for predicting no change", "least_change_taken_as_resolved": "0.95 eV"}}}, "known_limit": "Our DFT code often warns that a k-mesh, which is shifted off Γ, lacks the crystal's symmetry. For 107 bulk crystals with that warning, the HSE06 gaps were within 0.1 eV of VASP's. Its effect on the slabs is untested.", "warnings": ["Nothing tests how far the two crystals would react in time, or whether this interface could be grown. Other faces, endings or oxygen contents can give very different values."], "caution": "Some of these results are doubtful; see the notes after them.", "substrate": {"formula": "Nb2Se9", "space_group": "P-1", "lattice_lengths_A": [8.204, 8.385, 8.469], "face": "(001)", "cells_in_the_ending": 1, "outer_planes_before_relaxing": "Se₂, NbSe₂ at 2.3 Å (the cut goes through a plane of Se₄, and leaves it partly filled, with Se₂)", "on_the_relaxed_bare_face": "each element's outermost atom lies at a depth of 0.0 Å for Se and 2.1 Å for Nb", "hse06_gap_eV": 1.49, "r2scan_rvv10_gap_without_spin_orbit_coupling_eV": 0.92, "spin_orbit_coupling_included": true, "bare_ionisation_energy_eV": 5.84, "bare_electron_affinity_eV": 4.35}, "film": {"formula": "Ba4As2O", "space_group": "I4/mmm", "lattice_lengths_A": [5.136, 5.136, 17.242], "face": "(001)", "cells_in_the_ending": 1, "outer_planes_before_relaxing": "Ba, As at 0.7 Å", "on_the_relaxed_bare_face": "each element's outermost atom lies at a depth of 0.0 Å for Ba, 0.7 Å for As and 2.5 Å for O", "note": "The lattice lengths are the unstrained crystal's, and the bare levels the strained film's.", "hse06_gap_eV": 1.13, "r2scan_rvv10_gap_without_spin_orbit_coupling_eV": 0.94, "spin_orbit_coupling_included": true, "bare_ionisation_energy_eV": 3.4, "bare_electron_affinity_eV": 2.27}, "fit": "5 cells of Ba₄As₂O(001) on 2 of Nb₂Se₉(001), with [120] along [110], in 137.5 Å² and 237 atoms; the film is strained by +4.4% and −0.2% in the plane and −1.1% along its normal", "values": {"valence_offset_eV": 0.61, "conduction_offset_eV": 0.25, "work_of_separation_J_per_m2": 0.95, "shortest_distance_across_A": 2.43, "interface_dipole_eV": -1.83, "alignment": "staggered (type II), with the lower conduction edge in Nb₂Se₉ and the higher valence edge in Ba₄As₂O"}, "standard_errors": {"valence_offset_eV": 0.07, "conduction_offset_eV": 0.07, "interface_dipole_eV": 0.07}, "definitions": {"valence_offset_eV": "The film's valence edge less the substrate's.", "conduction_offset_eV": "The film's conduction edge less the substrate's.", "work_of_separation_J_per_m2": "The energy to part the interface into two relaxed slabs, with the film still strained.", "shortest_distance_across_A": "The shortest distance between an atom of the substrate and one of the film.", "interface_dipole_eV": "How far joining raises the film's levels against the substrate's, from where a common vacuum level puts them.", "standard_errors": "Rough allowances for tied endings, a field in a slab, charge in r²SCAN's bands or a semimetal's gap on the k-mesh. They aren't statistical, and leave out the method's own error."}, "search": ["the learned potential PET-MAD, with D3's dispersion, relaxed 32 placings, and has a work of separation of 1.04 J/m² for this one", "Nb₂Se₉ ends, before relaxing and in one cell of its face, in Se₂, NbSe₂ at 2.3 Å (the cut goes through a plane of Se₄, and leaves it partly filled, with Se₂)", "Ba₄As₂O ends, before relaxing and in one cell of its face, in Ba, As at 0.7 Å"], "other_endings": [], "bonding": "shortest distance across 2.43 Å (As–Se, the film's atom first); contacts within 1.17 times their covalent radii and 0.7 Å of both atoms' shortest: As–Se 1.5 per nm² at 2.43–2.44 Å, Ba–Se 9.5 per nm² at 3.14–3.85 Å", "structure": {"cell_A": [[7.875, 8.379, 0.0], [-8.532, 8.379, 0.0], [0.0, 0.0, 67.2]], "symbols": "Se Se Se Se Nb Se Se Se Nb Se Se Se Se Nb Se Se Se Se Se Nb Se Se Se Se Nb Se Se Se Se Se Nb Se Se Se Se Nb Se Se Se Se Se Nb Se Se Se Se Nb Se Se Se Se Se Nb Se Se Se Se Nb Se Se Se Nb Se Se Se Se Se Se Se Se Nb Se Se Se Nb Se Se Se Se Nb Se Se Se Se Se Nb Se Se Se Se Nb Se Se Se Se Se Nb Se Se Se Se Nb Se Se Se Se Se Nb Se Se Se Se Nb Se Se Se Se Se Nb Se Se Se Se Nb Se Se Se Nb Se Se Se Se Ba As Ba Ba O As Ba Ba As Ba Ba O As Ba Ba As Ba Ba O As Ba Ba As Ba Ba O As Ba Ba As Ba Ba O As Ba Ba As Ba Ba O As Ba Ba As Ba Ba O As Ba Ba As Ba Ba O As Ba Ba As Ba Ba O As Ba Ba As Ba Ba O As Ba Ba As Ba Ba O As Ba Ba As Ba Ba O As Ba Ba As Ba Ba O As Ba Ba As Ba Ba O As Ba Ba As Ba Ba O As Ba", "substrate_atoms": 132, "positions_from_the_learned_potential_A": [[-3.86, 12.46, 7.69], [-1.9, 11.23, 7.74], [1.27, 1.84, 9.77], [-4.36, 8.83, 9.62], [-3.46, 11.03, 9.74], [2.61, 3.65, 10.45], [-1.27, 10.49, 11.01], [1.62, 7.34, 11.94], [-5.66, 9.83, 11.93], [-3.37, 11.29, 12.28], [0.77, 2.37, 13.21], [3.61, 7.69, 13.08], [7.1, 7.56, 13.86], [-6.81, 8.52, 14.28], [-5.72, 10.86, 14.4], [-2.28, 8.78, 15.51], [1.56, 6.19, 15.7], [-3.43, 13.6, 15.73], [-1.4, 12.49, 15.82], [-1.35, 15.05, 16.46], [0.46, 0.72, 16.58], [2.6, 8.11, 16.6], [2.4, 3.19, 18.0], [-3.66, 10.59, 18.02], [-2.51, 13.01, 18.14], [6.08, 7.2, 18.79], [-0.09, 6.08, 18.88], [3.45, 5.12, 18.91], [-1.25, 10.9, 19.1], [-5.92, 8.7, 20.26], [-4.94, 11.15, 20.32], [-2.44, 12.14, 20.74], [1.4, 3.68, 21.46], [-3.96, 8.98, 21.48], [-0.45, 8.9, 22.2], [-6.15, 9.89, 22.62], [3.36, 3.96, 22.67], [-1.64, 10.15, 23.84], [2.19, 7.55, 24.03], [5.73, 6.58, 24.06], [-0.76, 13.85, 24.15], [-0.71, 16.41, 24.79], [1.1, 2.08, 24.92], [-4.97, 9.48, 24.94], [3.04, 4.55, 26.33], [-3.02, 11.95, 26.35], [-1.87, 14.37, 26.48], [-1.49, 8.56, 27.12], [0.54, 7.45, 27.21], [4.09, 6.48, 27.24], [-0.61, 12.26, 27.43], [-5.48, 10.18, 28.6], [-4.31, 12.51, 28.68], [-1.82, 13.53, 29.02], [2.06, 4.99, 30.0], [-3.35, 10.3, 29.74], [0.6, 1.68, 30.99], [-5.41, 11.21, 31.05], [4.1, 5.29, 31.04], [-1.24, 11.26, 31.27], [-6.2, 8.77, 31.91], [0.73, 1.87, 33.52], [2.07, 3.79, 33.75], [-3.47, 11.16, 32.96], [-2.15, 9.07, 33.45], [-6.74, 8.33, 34.96], [-3.53, 4.09, 7.69], [-1.57, 2.85, 7.74], [0.94, 10.22, 9.77], [3.85, 8.83, 9.62], [4.74, 11.03, 9.74], [2.28, 12.03, 10.45], [-0.95, 2.11, 11.01], [-6.58, 7.34, 11.94], [2.55, 9.83, 11.93], [4.83, 11.29, 12.28], [0.44, 10.75, 13.21], [-4.59, 7.69, 13.08], [-1.1, 7.56, 13.86], [1.4, 8.52, 14.28], [2.48, 10.86, 14.4], [5.93, 8.78, 15.51], [1.23, 14.57, 15.7], [-3.1, 5.22, 15.73], [-1.07, 4.11, 15.82], [-1.02, 6.67, 16.46], [0.13, 9.1, 16.58], [-5.6, 8.11, 16.6], [2.08, 11.57, 18.0], [4.54, 10.59, 18.02], [-2.18, 4.63, 18.14], [-2.13, 7.2, 18.79], [-0.42, 14.46, 18.88], [-4.75, 5.12, 18.91], [-0.92, 2.52, 19.1], [2.28, 8.7, 20.26], [3.26, 11.15, 20.32], [-2.11, 3.76, 20.74], [1.07, 12.06, 21.46], [4.24, 8.98, 21.48], [-0.12, 0.53, 22.2], [2.05, 9.89, 22.62], [3.03, 12.34, 22.67], [-1.31, 1.77, 23.84], [-6.01, 7.55, 24.03], [-2.47, 6.58, 24.06], [-0.43, 5.47, 24.15], [-0.38, 8.04, 24.79], [0.77, 10.46, 24.92], [3.24, 9.48, 24.94], [2.71, 12.93, 26.33], [-2.7, 3.57, 26.35], [-1.54, 5.99, 26.48], [6.71, 8.56, 27.12], [0.21, 15.83, 27.21], [-4.12, 6.48, 27.24], [-0.28, 3.88, 27.43], [3.11, 10.03, 28.4], [-3.91, 4.11, 28.67], [-1.44, 5.11, 29.09], [1.85, 13.22, 30.08], [5.06, 10.29, 29.57], [0.44, 10.12, 29.95], [2.9, 10.91, 30.87], [-4.01, 5.0, 31.2], [-1.39, 3.31, 32.89], [2.54, 8.42, 31.69], [0.21, 9.46, 32.38], [1.45, 11.14, 33.57], [4.65, 10.07, 32.73], [-0.85, 1.78, 35.67], [0.1, 7.31, 33.72], [1.42, 14.18, 59.51], [3.19, 10.8, 58.79], [0.69, 11.65, 56.58], [-3.96, 4.95, 56.6], [1.42, 14.17, 56.95], [3.19, 10.81, 54.15], [1.42, 14.16, 53.47], [3.19, 10.81, 50.9], [1.42, 14.16, 50.22], [-3.96, 4.95, 47.92], [0.69, 11.65, 47.92], [3.19, 10.81, 47.92], [1.42, 14.16, 45.62], [3.19, 10.81, 44.94], [1.42, 14.16, 42.37], [3.19, 10.81, 41.69], [0.73, 11.62, 39.55], [-3.97, 4.92, 39.24], [1.42, 14.2, 39.77], [2.84, 10.82, 37.16], [1.1, 13.37, 35.84], [-1.47, 4.13, 59.51], [0.31, 0.75, 58.79], [5.68, 9.98, 56.58], [1.02, 3.27, 56.6], [-1.47, 4.11, 56.95], [0.3, 0.75, 54.15], [-1.47, 4.11, 53.47], [0.3, 0.76, 50.9], [-1.47, 4.11, 50.22], [1.02, 3.27, 47.92], [5.68, 9.97, 47.92], [0.3, 0.76, 47.92], [-1.47, 4.11, 45.62], [0.3, 0.76, 44.94], [-1.47, 4.11, 42.37], [0.3, 0.76, 41.69], [5.58, 9.98, 39.18], [1.04, 3.38, 39.31], [-1.5, 4.03, 39.75], [-7.76, 9.0, 37.04], [-1.24, 5.19, 35.59], [-0.02, 9.15, 59.51], [1.75, 5.78, 58.79], [-0.75, 6.62, 56.58], [2.47, 8.3, 56.6], [-0.02, 9.14, 56.95], [1.74, 5.78, 54.15], [-0.03, 9.14, 53.47], [1.75, 5.79, 50.9], [-0.02, 9.14, 50.22], [2.47, 8.3, 47.92], [-0.75, 6.62, 47.92], [1.74, 5.78, 47.92], [-0.03, 9.13, 45.62], [1.74, 5.79, 44.94], [-0.03, 9.14, 42.37], [1.75, 5.78, 41.69], [-0.79, 6.63, 39.48], [2.45, 8.27, 39.41], [-0.05, 9.12, 39.8], [1.59, 6.02, 37.16], [-0.33, 9.29, 36.35], [4.97, 7.48, 59.51], [-1.79, 12.48, 58.79], [4.24, 4.95, 56.58], [-1.08, 15.0, 56.6], [4.97, 7.46, 56.95], [-1.8, 12.48, 54.15], [4.96, 7.46, 53.47], [-1.8, 12.49, 50.9], [4.96, 7.46, 50.22], [-1.08, 15.0, 47.92], [4.24, 4.95, 47.92], [-1.8, 12.49, 47.92], [4.96, 7.46, 45.62], [-1.8, 12.49, 44.94], [4.96, 7.46, 42.37], [-1.8, 12.49, 41.69], [4.23, 5.01, 39.09], [-1.11, 14.89, 39.38], [5.0, 7.47, 39.76], [-1.66, 12.2, 37.21], [3.15, 8.3, 34.99], [-5.01, 10.83, 59.51], [-3.24, 7.45, 58.79], [-5.74, 8.3, 56.58], [-2.52, 9.98, 56.6], [-5.01, 10.82, 56.95], [-3.24, 7.46, 54.15], [-5.02, 10.81, 53.47], [-3.24, 7.46, 50.9], [-5.01, 10.81, 50.22], [-2.52, 9.97, 47.92], [-5.74, 8.3, 47.92], [-3.24, 7.46, 47.92], [-5.02, 10.81, 45.62], [-3.24, 7.46, 44.94], [-5.01, 10.81, 42.37], [-3.24, 7.46, 41.69], [-5.62, 8.26, 39.44], [-2.53, 10.04, 39.56], [-5.04, 10.89, 39.74], [-3.13, 7.51, 37.26], [-4.29, 10.4, 35.88]], "relaxed_positions_A": [[-3.86, 12.46, 7.69], [-1.9, 11.23, 7.74], [1.27, 1.84, 9.77], [-4.36, 8.83, 9.62], [-3.46, 11.03, 9.74], [2.61, 3.65, 10.45], [-1.27, 10.49, 11.01], [1.62, 7.34, 11.94], [-5.66, 9.83, 11.93], [-3.37, 11.29, 12.28], [0.77, 2.37, 13.21], [3.61, 7.69, 13.08], [7.1, 7.56, 13.86], [-6.81, 8.52, 14.28], [-5.72, 10.86, 14.4], [-2.28, 8.78, 15.51], [1.56, 6.19, 15.7], [-3.43, 13.6, 15.73], [-1.4, 12.49, 15.82], [-1.35, 15.05, 16.46], [0.46, 0.72, 16.58], [2.6, 8.11, 16.6], [2.4, 3.19, 18.0], [-3.66, 10.59, 18.02], [-2.51, 13.01, 18.14], [6.08, 7.2, 18.79], [-0.09, 6.08, 18.88], [3.45, 5.12, 18.91], [-1.25, 10.9, 19.1], [-5.92, 8.7, 20.26], [-4.94, 11.15, 20.32], [-2.44, 12.14, 20.74], [1.4, 3.68, 21.46], [-3.96, 8.98, 21.48], [-0.45, 8.9, 22.2], [-6.15, 9.89, 22.62], [3.36, 3.96, 22.67], [-1.64, 10.15, 23.84], [2.19, 7.55, 24.03], [5.73, 6.58, 24.06], [-0.76, 13.85, 24.15], [-0.71, 16.41, 24.79], [1.1, 2.08, 24.92], [-4.97, 9.48, 24.94], [3.04, 4.55, 26.33], [-3.02, 11.95, 26.35], [-1.87, 14.37, 26.48], [-1.49, 8.56, 27.12], [0.54, 7.45, 27.21], [4.09, 6.48, 27.24], [-0.61, 12.26, 27.43], [-5.51, 10.21, 28.61], [-4.34, 12.51, 28.67], [-1.82, 13.52, 29.03], [2.03, 5.0, 29.99], [-3.4, 10.26, 29.77], [0.55, 1.69, 30.9], [-5.47, 11.19, 31.08], [4.1, 5.26, 31.02], [-1.23, 11.23, 31.28], [-6.29, 8.73, 31.8], [0.7, 1.9, 33.43], [2.04, 3.82, 33.64], [-3.51, 11.17, 33.01], [-2.12, 9.13, 33.54], [-6.74, 8.34, 34.84], [-3.53, 4.09, 7.69], [-1.57, 2.85, 7.74], [0.94, 10.22, 9.77], [3.85, 8.83, 9.62], [4.74, 11.03, 9.74], [2.28, 12.03, 10.45], [-0.95, 2.11, 11.01], [-6.58, 7.34, 11.94], [2.55, 9.83, 11.93], [4.83, 11.29, 12.28], [0.44, 10.75, 13.21], [-4.59, 7.69, 13.08], [-1.1, 7.56, 13.86], [1.4, 8.52, 14.28], [2.48, 10.86, 14.4], [5.93, 8.78, 15.51], [1.23, 14.57, 15.7], [-3.1, 5.22, 15.73], [-1.07, 4.11, 15.82], [-1.02, 6.67, 16.46], [0.13, 9.1, 16.58], [-5.6, 8.11, 16.6], [2.08, 11.57, 18.0], [4.54, 10.59, 18.02], [-2.18, 4.63, 18.14], [-2.13, 7.2, 18.79], [-0.42, 14.46, 18.88], [-4.75, 5.12, 18.91], [-0.92, 2.52, 19.1], [2.28, 8.7, 20.26], [3.26, 11.15, 20.32], [-2.11, 3.76, 20.74], [1.07, 12.06, 21.46], [4.24, 8.98, 21.48], [-0.12, 0.53, 22.2], [2.05, 9.89, 22.62], [3.03, 12.34, 22.67], [-1.31, 1.77, 23.84], [-6.01, 7.55, 24.03], [-2.47, 6.58, 24.06], [-0.43, 5.47, 24.15], [-0.38, 8.04, 24.79], [0.77, 10.46, 24.92], [3.24, 9.48, 24.94], [2.71, 12.93, 26.33], [-2.7, 3.57, 26.35], [-1.54, 5.99, 26.48], [6.71, 8.56, 27.12], [0.21, 15.83, 27.21], [-4.12, 6.48, 27.24], [-0.28, 3.88, 27.43], [3.07, 10.03, 28.37], [-3.93, 4.09, 28.66], [-1.46, 5.11, 29.09], [1.83, 13.19, 30.08], [5.02, 10.22, 29.57], [0.42, 10.1, 29.98], [2.89, 10.88, 30.88], [-4.01, 4.95, 31.18], [-1.46, 3.37, 32.95], [2.53, 8.37, 31.67], [0.24, 9.45, 32.42], [1.5, 11.15, 33.57], [4.73, 10.01, 32.71], [-0.74, 1.86, 35.71], [0.13, 7.34, 33.83], [1.41, 14.2, 59.45], [3.18, 10.82, 58.74], [0.68, 11.67, 56.53], [-3.98, 4.97, 56.54], [1.41, 14.18, 56.89], [3.18, 10.83, 54.1], [1.41, 14.18, 53.42], [3.18, 10.83, 50.85], [1.41, 14.18, 50.17], [-3.98, 4.96, 47.87], [0.68, 11.67, 47.87], [3.18, 10.83, 47.87], [1.41, 14.18, 45.57], [3.18, 10.83, 44.88], [1.41, 14.18, 42.32], [3.18, 10.83, 41.64], [0.69, 11.66, 39.51], [-3.99, 4.93, 39.26], [1.4, 14.2, 39.72], [2.85, 10.85, 37.15], [1.11, 13.45, 35.83], [-1.48, 4.14, 59.45], [0.3, 0.77, 58.74], [5.67, 9.99, 56.53], [1.01, 3.29, 56.54], [-1.48, 4.13, 56.89], [0.29, 0.77, 54.1], [-1.48, 4.13, 53.42], [0.29, 0.78, 50.85], [-1.48, 4.13, 50.17], [1.01, 3.29, 47.87], [5.67, 9.99, 47.87], [0.29, 0.78, 47.87], [-1.48, 4.12, 45.57], [0.29, 0.78, 44.88], [-1.48, 4.13, 42.32], [0.29, 0.78, 41.64], [5.61, 10.0, 39.11], [1.03, 3.35, 39.26], [-1.5, 4.04, 39.69], [-7.64, 8.96, 37.01], [-1.28, 5.19, 35.63], [-0.03, 9.17, 59.45], [1.74, 5.79, 58.74], [-0.76, 6.64, 56.53], [2.46, 8.32, 56.54], [-0.03, 9.16, 56.89], [1.73, 5.8, 54.1], [-0.04, 9.16, 53.42], [1.74, 5.8, 50.85], [-0.03, 9.15, 50.17], [2.46, 8.32, 47.87], [-0.76, 6.64, 47.87], [1.73, 5.8, 47.87], [-0.04, 9.15, 45.57], [1.73, 5.8, 44.88], [-0.04, 9.16, 42.32], [1.74, 5.8, 41.64], [-0.79, 6.63, 39.47], [2.46, 8.32, 39.4], [-0.06, 9.14, 39.68], [1.59, 6.03, 37.18], [-0.33, 9.31, 36.41], [4.96, 7.5, 59.45], [-1.8, 12.5, 58.74], [4.23, 4.97, 56.53], [-1.09, 15.02, 56.54], [4.96, 7.48, 56.89], [-1.81, 12.5, 54.1], [4.95, 7.48, 53.42], [-1.81, 12.51, 50.85], [4.95, 7.48, 50.17], [-1.09, 15.02, 47.87], [4.23, 4.96, 47.87], [-1.81, 12.51, 47.87], [4.95, 7.48, 45.57], [-1.81, 12.51, 44.88], [4.95, 7.48, 42.32], [-1.81, 12.51, 41.64], [4.22, 5.04, 39.13], [-1.11, 14.95, 39.34], [5.0, 7.51, 39.73], [-1.69, 12.28, 37.19], [3.15, 8.29, 34.93], [-5.02, 10.85, 59.45], [-3.25, 7.47, 58.74], [-5.75, 8.32, 56.53], [-2.53, 9.99, 56.54], [-5.02, 10.83, 56.89], [-3.25, 7.48, 54.1], [-5.03, 10.83, 53.42], [-3.25, 7.48, 50.85], [-5.02, 10.83, 50.17], [-2.53, 9.99, 47.87], [-5.75, 8.32, 47.87], [-3.25, 7.48, 47.87], [-5.03, 10.83, 45.57], [-3.25, 7.48, 44.88], [-5.02, 10.83, 42.32], [-3.25, 7.48, 41.64], [-5.64, 8.27, 39.46], [-2.56, 10.05, 39.52], [-5.04, 10.9, 39.68], [-3.19, 7.54, 37.26], [-4.44, 10.47, 35.94]], "largest_force_eV_per_A": 0.034}, "notes_on_the_results": {"warnings": ["The slab of Nb₂Se₉ carries a field, by which its levels are put 0.12 eV lower at the interface than in its middle. The values are less sure for that.", "Alone, the slab of Nb₂Se₉ has states deep in its gap, as a face that isn't fully reconstructed does. Its bare levels, the dipole and the work may therefore be far from a real surface's, and so may the line-up where the crystals hardly bond.", "The slab of Ba₄As₂O carries a field, by which its levels are put 0.46 eV higher at the interface than in its middle. The values are less sure for that.", "The joined cell has next to no gap in r²SCAN, so the offsets depend on how the states there are filled.", "The joined cell has rearranged, moving an atom of Se in Nb₂Se₉ by 2.5 Å and an atom of Ba in Ba₄As₂O by 2.4 Å, and another search could end elsewhere.", "The crystals have begun to react or mix, and the values include that. These atoms have lost at least half of their shortest bonds to their own crystal, and are bonded to the other: 2 Se of Nb₂Se₉ (from Se to As), 1 Se of Nb₂Se₉ (from Se to Ba) and 3 Ba of Ba₄As₂O (from O to Se).", "Alone, the slab of Nb₂Se₉ has rearranged, moving an atom of Se by 3.2 Å. Its bare levels are that slab's, and the work is measured against it."]}, "run_times": ["structure search with the learned potential PET-MAD and D3 (237 atoms): 761 s on 16 vCPUs (AMD EPYC).", "r²SCAN+rVV10 potentials and edges of a bulk crystal in our DFT code, 2 runs (7 to 22 atoms): 6 to 24 s each on 16 vCPUs (AMD EPYC).", "HSE06 band edges of a bulk crystal in our DFT code (22 atoms): 25 s on 60 vCPUs (AMD EPYC).", "HSE06 band edges of a bulk crystal in our DFT code (7 atoms): 10 s on 16 vCPUs (AMD EPYC).", "r²SCAN+rVV10 relaxation of a slab in our DFT code (237 atoms): 1,763 s on 60 vCPUs (AMD EPYC).", "r²SCAN+rVV10 single point of a slab in our DFT code (237 atoms): 628 s on 60 vCPUs (AMD EPYC).", "r²SCAN+rVV10 relaxation of a slab in our DFT code, 2 runs (105 to 132 atoms): 153 to 767 s each on 16 vCPUs (AMD EPYC).", "r²SCAN+rVV10 single point of a slab in our DFT code, 2 runs (105 to 132 atoms): 91 to 219 s each on 16 vCPUs (AMD EPYC).", "r²SCAN+rVV10 relaxation of a slab in our DFT code, with no result as it stopped with an error, 2 runs: 1,293 to 1,344 s each on 16 vCPUs (AMD EPYC).", "r²SCAN+rVV10 single point of a slab in our DFT code, with no result as it stopped with an error, 2 runs: 775 to 1,045 s each on 16 vCPUs (AMD EPYC)."]}